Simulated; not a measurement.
{"formula": "SrLa2PtO6", "space_group": "P2_1/c", "property": "Bader charges", "method": {"name": "r²SCAN, with Bader's analysis of the density", "program": "our DFT code", "known_error": "In our tests on over 100 crystals, our DFT code's and VASP's mean charges of an element differed by 0.01 e in the median, and by about 0.3 e at most, in perchlorates, where our DFT code's match a calculation with all the electrons."}, "notes": ["A Bader charge is not an oxidation state: in a salt it's usually smaller, and in an alloy it also counts how the atoms share the space.", "Our own script averages the atoms' charges, and gives any maximum of the density on a bond between two like atoms of a non-metal or metalloid to those atoms.", "The values leave out spin–orbit coupling.", "The remaining notes are on the crystal's structure and ground state.", "In our tests on compounds of Rh, Ir, Pd, Pt or Au with oxygen or a halogen, the gap in r²SCAN was typically 30 to 50% narrower than HSE06's, which may itself be too wide.", "With spin–orbit coupling a gap in r²SCAN is usually too narrow, so it needn't be nearer the real one than the gap without."], "values": {"mean_charges_e": {"Sr": 1.56, "La": 2.13, "Pt": 1.57, "O": -1.23}, "mean_basin_volumes_Å3": {"Sr": 15.2, "La": 18.8, "Pt": 12.5, "O": 13.5}}, "structure": {"cell": {"a": 5.748, "b": 6.116, "c": 10.08, "beta": 124.3}, "sites": [["Sr", "2a", 0, 0, 0], ["La", "4e", 0.2651, 0.0581, 0.745], ["Pt", "2d", 0.5, 0, 0.5], ["O", "4e", 0.1504, 0.0633, 0.2769], ["O", "4e", 0.2634, 0.6744, 0.0533], ["O", "4e", 0.411, 0.2219, 0.0761]], "relaxed_in": "r²SCAN", "starting_structure": "a guess, made by putting other elements into a known structure and scaling its cell"}, "ground_state": {"method": "r²SCAN", "program": "our DFT code", "energy_above_hull_meV_per_atom": 38, "magnetic_order": "none"}, "run_times": {"this_property": ["Our DFT code, r²SCAN single point with Bader charges (20 atoms, 140 k-points): 15 s on 16 vCPUs (AMD EPYC)."]}}